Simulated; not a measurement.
{"property": "binding of a point defect to a dislocation", "host": "Au", "host_structure": "fcc", "dislocation": "1/2⟨110⟩ edge dislocation", "burgers_vector": "1/2⟨110⟩, 2.89 Å long", "line": "⟨112⟩", "glide_plane": "{111}", "defect": "Ru in place of Au", "series": ["Substitutes for Au, and its vacancy, at the 1/2⟨110⟩ edge dislocation in Au, by defect", "Ru in place of Au at the dislocations of Au, by dislocation", "Substitutional Ru at the 1/2⟨110⟩ edge dislocation in fcc elements, by host"], "definition": "The defect's energy in the perfect crystal less that at its best place found at the core, each over the same cell without it, so that a positive value means attraction. The defect is defined by the atoms added and removed, and may take any shape.", "cell": "A periodic cell of 744 atoms, 10.0 Å long along the line, has two straight dislocations of opposite sign. Each lies 26 Å from the nearest other, and the cell was strained to cancel its mean normal stresses across the line, which leaves shear stresses of up to 0.5 GPa. Like dislocations repeat every 45 Å on a glide plane, which makes a split or spread core narrower than a lone one. One dislocation takes the defect.", "method": "Plane-wave PAW DFT in our DFT code, at 0 K, with no vibrations or spin–orbit coupling. Every run has a cutoff of 330 eV (the middle of its fade, and below the program's default for many elements), with our DFT code's larger frozen core for Au, and Gaussian smearing of 0.25 eV. PBEsol relaxed the structures, at its own lattice. The values in r²SCAN and RPBE are single points on those, scaled to each one's own volume. Each supercell's energy follows our DFT code's search for lower electronic states, magnetic ones included. The reference is a perfect supercell of 288 atoms with the same length along the line. Forces are under 0.02 eV/Å, with the atoms over 12 Å across the line from the defect held, on a 1×1×2 k-mesh that is shifted by a quarter step. Half-shifted meshes of 2×2×6 and 3×3×6 in the two cells, run from the same moments with no new search, change PBEsol's binding by -0.10 eV, which is added to each method's value. They also decide between places within 0.08 eV.", "search": "At the core the learned potential PET-MAD made 38 relaxations, from unlike sites and from random leaps. DFT relaxed 6 structures: the lowest of those and some sites picked for their strain or bonding. The perfect crystal was searched likewise, with 1 in DFT.", "known_errors": "This kind of calculation narrowly missed its check against measurements. r²SCAN gave 9 of 13 bindings within a factor of 1.5 (median error 18%), while H in Al, N in Fe, O in Ta and Ag in Al were 36 to 70% too weak. Differences between like cases had 13 of 16 signs right, but a median error of 53%, where 50% was allowed. That covers only the hosts Al, Fe, Ni, Cu, Ag, Ta and W. In a test with embedded-atom potentials, this cell bound a vacancy 16% more strongly in Al and 26% more strongly in Cu than a cell over twice as wide. In 5 DFT repeats, a line at least half as long again changed the binding by 0.015 eV (3%) on average. In 11 random cases, a search twice as wide and from another seed changed none by over 0.03 eV (3%). On nine bindings in Al, Cu, Mo and W, eight of them in smaller cells, r²SCAN in VASP differed by 0.012 eV (2%) on average, and by at most 0.035 eV (9%). On 27 in Al, Nb and Ta it differed by 0.029 eV (4%) on average, and most for Fe, whose moments differed too: by 0.12 eV (14%) in Ta, and by 0.23 eV in Nb, where our DFT code found no binding. In 58 tests of r²SCAN, PBEsol and RPBE on small cells, these settings gave forces within 0.5% of those at 600 eV with the default cores.", "doubts": ["Some of these results are doubtful; see the notes after them."], "binding_energy_eV": {"PBEsol": -0.05, "r²SCAN": -0.11, "RPBE": -0.06}, "agreement": "All find repulsion. They span 0.06 eV, or 82% of their mean size.", "by_place": {"about": "PBEsol's binding at each unlike place that it relaxed, on the relaxations' mesh, plus the finer meshes' change of the best place's binding. So the other rows can be 0.1 eV off.", "columns": ["x from the core's middle (Å)", "y", "the clean site's volume (% over the crystal's)", "nearest atoms", "binding (eV)"], "rows": [[0.0, -0.9, -1.0, "12 Au at 2.73–2.96 Å", -0.05], [15.3, -0.4, 0.0, "12 Au at 2.82–2.86 Å", 0.01, "between the dislocations"], [-1.4, -0.9, -1.1, "12 Au at 2.72–3.07 Å", -0.05], [-5.5, -0.9, -1.3, "11 Au at 2.72–2.87 Å", -0.05], [-4.2, -0.9, -1.4, "11 Au at 2.73–2.89 Å", -0.06], [-4.7, 1.6, 5.3, "13 Au at 2.76–3.37 Å", -0.26]]}, "structures_in_PBEsol": {"about": "Of the main states. Atoms are given in Å from the guest, with z along the line, and at the core y normal to {111}. The crystal's nearest neighbours are 2.89 Å apart. A Löwdin charge depends on its basis, and suits only a comparison of the two places.", "clean_core": {"atoms_unlike_the_crystal's_by_common_neighbour_analysis_in_5.00_ang_of_line": {"hcp": 10, "other": 9}}, "at_the_core": {"ang_from_the_core's_middle": 0.9, "side": "the extra half-plane's (compressed)", "clean_site's_Voronoi_volume_percent_over_the_crystal's": -1.0, "nearest_atoms": "12 Au at 2.73–2.96 Å", "ang_off_its_site": 0.06, "host_atoms_that_moved_over_0.3_bonds": 0, "Lowdin_charge_e": -0.23, "moment_added_to_the_cell_muB": 0.0, "atoms": ["Ru 0.00 0.00 0.00", "Au -2.73 0.03 0.05", "Au 2.73 0.03 0.05", "Au 0.00 2.37 1.50", "Au -1.36 0.03 -2.46", "Au 1.36 0.02 -2.46", "Au 1.37 0.04 2.47", "Au -1.37 0.04 2.47", "Au -1.39 -2.36 -0.73", "Au 1.39 -2.37 -0.73", "Au 0.00 -2.36 1.73", "Au 1.47 2.37 -0.96", "Au -1.48 2.38 -0.96", "Au 0.00 -2.40 -3.26", "Au -2.81 -2.41 1.80", "Au 2.81 -2.42 1.80", "Au 3.14 2.41 1.47", "Au -3.15 2.42 1.46", "Au 0.00 2.40 -3.52"]}, "in_the_perfect_crystal": {"nearest_atoms": "12 Au at 2.84–2.85 Å", "ang_off_its_site": 0.0, "host_atoms_that_moved_over_0.3_bonds": 0, "Lowdin_charge_e": -0.22, "moment_added_to_the_cell_muB": 0.0, "atoms": ["Ru 0.00 0.00 0.00", "Au 0.00 -2.32 1.64", "Au 0.00 2.32 -1.64", "Au 1.42 -2.32 -0.83", "Au -1.42 2.32 0.83", "Au 2.84 0.00 0.00", "Au -2.84 0.00 0.00", "Au -1.43 -2.32 -0.83", "Au 1.43 2.32 0.83", "Au 1.42 0.00 2.47", "Au -1.42 0.00 2.47", "Au -1.42 0.00 -2.47", "Au 1.42 0.00 -2.47", "Au 2.90 -2.37 1.67", "Au -2.90 2.37 -1.67", "Au -2.90 -2.37 1.67", "Au 2.90 2.37 -1.67", "Au 0.00 2.36 3.36", "Au 0.00 -2.36 -3.36"]}}, "notes_on_the_results": {"doubts": ["The defect's moment at the core is 1.8 μB in r²SCAN, but its structure was relaxed with 0.0.", "The defect's moment in the perfect crystal is 1.9 μB in r²SCAN, but its structure was relaxed with 0.0.", "The defect is hardly bound or is repelled, so the value is only that of the best place tried, 1 Å from the core's middle, and would tend to zero farther out."]}, "run_times": ["PBEsol relaxation of the host alone in the dipole's cell, with a search for lower electronic states, in our DFT code (744 atoms): 308 s on one H100.", "a search of a defect's sites and shapes, with the learned potential PET-MAD, 2 runs (288 to 744 atoms): 142 to 146 s each on 16 vCPUs (AMD EPYC).", "PBEsol relaxation of the defect in the dipole's cell, with a search for lower electronic states, in our DFT code, 6 runs (744 atoms): 310 to 647 s each on one H100.", "PBEsol single point of the host alone in the dipole's cell, on a finer mesh, in our DFT code (744 atoms): 249 s on one H100.", "PBEsol single point of the defect in the dipole's cell, on a finer mesh, in our DFT code, 3 runs (744 atoms): 296 to 306 s each on one H100.", "r²SCAN single point of the defect in the dipole's cell, with a search for lower electronic states, in our DFT code (744 atoms): 532 s on one H100.", "r²SCAN single point of the host alone in the dipole's cell, with a search for lower electronic states, in our DFT code (744 atoms): 338 s on one H100.", "RPBE single point of the defect in the dipole's cell, with a search for lower electronic states, in our DFT code (744 atoms): 322 s on one H100.", "RPBE single point of the host alone in the dipole's cell, with a search for lower electronic states, in our DFT code (744 atoms): 200 s on one H100.", "PBEsol relaxation of the host alone in the perfect supercell, with a search for lower electronic states, in our DFT code (288 atoms): 30 s on one H100.", "PBEsol relaxation of the defect in the perfect supercell, with a search for lower electronic states, in our DFT code (288 atoms): 49 s on one H100.", "PBEsol single point of the host alone in the perfect supercell, on a finer mesh, in our DFT code (288 atoms): 30 s on one H100.", "PBEsol single point of the defect in the perfect supercell, on a finer mesh, in our DFT code (288 atoms): 34 s on one H100.", "r²SCAN single point of the defect in the perfect supercell, with a search for lower electronic states, in our DFT code (288 atoms): 67 s on one H100.", "r²SCAN single point of the host alone in the perfect supercell, with a search for lower electronic states, in our DFT code (288 atoms): 42 s on one H100.", "RPBE single point of the defect in the perfect supercell, with a search for lower electronic states, in our DFT code (288 atoms): 35 s on one H100.", "RPBE single point of the host alone in the perfect supercell, with a search for lower electronic states, in our DFT code (288 atoms): 31 s on one H100."]}